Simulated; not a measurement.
{"formula": "MnTaTe5", "space_group": "Cmcm", "property": "magnetic ground state among collinear orders", "method": {"name": "r²SCAN+rVV10", "program": "dft", "known_error": "On metals of V to Ni other than oxides and halides in our tests, it told rightly whether a magnet has a net moment or is an antiferromagnet in 82 of 96, made strong magnets' net moments 14% too large on average, and gave moments to 13 of 22 that have no magnetic order. Its competing phases and elements may have used any of our builds. Put on one zero, their energies agreed within 0.13 meV per atom in nine of ten, but about one magnetic run in fifty ended in another state."}, "notes": ["The moments are spins alone, and a site's is that within a sphere whose radius is about 0.4 of its atom's shortest bond.", "A label such as Te2 counts that element's sites, in the structure's order.", "The values with spin–orbit coupling rest on a further run, with no atom moved and the spins started along c. All the others leave it out.", "Plain r²SCAN's moments in the antiferromagnetic metals that we tested were about right where the measured ones are large, but 1 to 2 μB too high where those are about 2 μB or less. Plain r²SCAN also gives moments, small or large, to many metals that have no magnetic order."], "caution": "Some of these results are doubtful; see the notes after them.", "values": {"magnetic_order": "antiferromagnetic", "kind_of_order_is_decided_in_this_method": true, "net_moment_μB_per_formula_unit": 0.0, "site_moments_μB": {"Mn": [3.57, -3.57], "Te2": [0.04, -0.04], "Te3": [0.11, -0.11]}, "with_spin_orbit": {"sizes_of_spin_moments_μB": {"Mn": 3.56}}, "without_it_on_the_same_k_points": {"sizes_of_spin_moments_μB": {"Mn": 3.55}}, "list_of_orders": [{"order": "the ground state's order (spins opposed in none of the Mn–Mn pairs at 3.70 Å, all at 7.04 Å and all at 7.77 Å)", "energy_meV_per_magnetic_atom": -21}, {"order": "spins opposed in none of the Mn–Mn pairs at 3.70 Å, none at 7.04 Å and all at 7.77 Å", "energy_meV_per_magnetic_atom": -14.9}, {"order": "spins opposed in none of the Mn–Mn pairs at 3.70 Å, all at 7.04 Å and half at 7.77 Å", "energy_meV_per_magnetic_atom": -6.1}, {"order": "spins opposed in none of the Mn–Mn pairs at 3.70 Å, none at 7.04 Å and half at 7.77 Å", "energy_meV_per_magnetic_atom": -5.9}, {"order": "parallel spins", "energy_meV_per_magnetic_atom": 0}, {"order": "spins opposed in all of the Mn–Mn pairs at 3.70 Å, half at 7.04 Å and none at 7.77 Å", "energy_meV_per_magnetic_atom": 18.1}]}, "structure": {"cell": {"a": 3.706, "b": 13.673, "c": 15.487}, "sites": [["Mn", "4a", 0, 0, 0], ["Ta", "4c", 0, 0.4881, 0.25], ["Te", "4c", 0, 0.8325, 0.25], ["Te", "8f", 0, 0.1, 0.148], ["Te", "8f", 0, 0.3863, 0.0786]], "relaxed_in": "r²SCAN+rVV10", "starting_structure": "a guess, made by putting other elements into another crystal's structure, and relaxing or resizing it with learned potentials"}, "ground_state": {"method": "r²SCAN+rVV10", "program": "dft", "energy_above_hull_meV_per_atom": 22}, "notes_on_the_results": {"notes": ["By their coarse meshes of k-points, the list's energies can be several meV off.", "Spins are parallel out to 3.71 Å, and opposed in all of the Mn–Mn pairs at 7.08 Å and in none at 7.41 Å. The spins form alternating (011) layers, 5.1 Å apart.", "This is the lowest state found from ten collinear starts. The list's distances and energies, per Mn, are from rougher runs with fewer k-points, on the structure relaxed from parallel spins. With the two compared states relaxed and with the full k-points, this state lies 18.2 meV per Mn below parallel spins. The list leaves out further states, from −5.4 up.", "By our own fit to the orders' energies, the couplings compete. So a non-collinear order, which this search leaves out, may be lower."]}}